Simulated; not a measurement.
{"capacitor": "A film of polar (Pca2₁) Hf₀.₅Zr₀.₅O₂ (001), 8 cation planes thick, at the polar bulk's lattice, between Si-ended MoSi₂(001) electrodes, polarised upwards, with one O vacancy in the outermost layer at the bottom face", "model": "It's a periodic stack at 0 K, which starts as one domain with abrupt, coherent interfaces, though the search may move their outermost anions. One slab of the electrode joins the film's top to the next image's bottom, which shorts the capacitor. The cell's area is 52.8 Å², each plane has 4 of the film's cations, and the electrodes are strained onto it. The alloy is one ordered arrangement, with the same composition in every layer, so its gap can differ from a random alloy's. Unless a change is named, the film starts stoichiometric, with each face ending in half of a plane of O, one for each outermost cation. Polarisation is counted from the cubic fluorite's, with every O kept between its two planes of cations.", "method": "Plane-wave PAW DFT in VASP 6.6.1 at 520 eV, with 4 irreducible k-points, Gaussian smearing of 0.15 eV and no spin. For each face the learned potential PET-MAD proposed structures, from a basin-hopping search of the registry and the outermost atoms' places, at one orientation of the electrode. Where it found several low ones, they were ranked by three DFT steps each, in a film of 6 cation planes whose middle was held as in the bulk. The whole stack's atoms and its third cell vector were then relaxed in r²SCAN+rVV10, with PET-MAD proposing the steps. Every other method is a single point on that structure. In that relaxed stack PET-MAD tried 12 anions to take. After three DFT steps its best starts had 0.00 eV, 0.00 eV, 0.00 eV (from the unrelaxed site) and 0.00 eV over the one that was relaxed in r²SCAN+rVV10, as a neutral cell. The defect repeats every 53 Å² (1.9×10¹⁴ cm⁻²), with its nearest image 7.3 Å away. A defect can trade electrons with the electrodes, and a charged one is then a sheet of charge, which can cost more than a dilute one would. The O goes to O₂ at 0 K, with no zero-point energy or correction of the molecule's binding. Where atoms took each other's sites, the defect is given where it ended. The emptied site is carried with the cation planes beside it. The bands' shifts are those of the electrostatic potential at the cations. A barrier is the distance from the Fermi level to the film's band edge, extrapolated to its outermost cations along the straight line of the electrostatic potential at its middle's atoms, whose slope is the field. In a polar (001) fluorite that line is fitted with a tail from each face, which falls to 31% a plane, so its field is the one that the middle would have without the faces' distortions. r²SCAN+rVV10's edges are those of a crystal that repeats the film's middle, on a Γ-centred mesh and without spin–orbit coupling. A layer's offset is null where it lacks a fifth or more of the bulk's anions. The outermost layer has the O on both sides of the outermost cations.", "known_errors": "These energies have no measured values to be checked against. Faces of nearly the same energy can have very different barriers, and the search can miss a lower one. Between HfO₂, Hf₀.₅Zr₀.₅O₂ and ZrO₂ on one electrode, beyond the usual shift between those films, 30% of the barriers differed by over 0.25 eV (14% of their mean), and the worst by 2.5 eV, which can reverse the change on switching. So such a difference may come from the face that was found, and not from the film or electrode.", "numerical_checks": "The relaxation took 5 DFT points, and left a largest force of 0.016 eV/Å. A single point with spin kept some moments, but changed the energy by under 0.005 eV a cell, which is too little to tell whether the stack is magnetic.", "the_film's_bulk": {"lattice": "stress-free", "atoms_in_its_cell": 12, "that_cell's_r²SCAN+rVV10_edges_A": [5.245, 5.035, 5.057], "angles_deg": [90.0, 90.0, 90.0], "gaps_eV": {"r²SCAN+rVV10": 4.59, "PBEsol": 4.03, "LDA": 3.97, "RPBE": 4.14, "TASK": 5.33, "HSE06": 5.75}, "the_polar_phase's_r²SCAN+rVV10_polarisation_across_the_film_uC_per_cm2": 54.7, "its_PBEsol_optical_permittivity": 5.22}, "the_electrodes": {"crystal": "tetragonal MoSi₂", "face": "Si-ended MoSi₂(001)", "r²SCAN+rVV10_bulk_a_b_c_A": [3.198, 3.198, 7.811], "principal_strains_to_fit_the_film_percent": [3.7, -0.4], "atomic_planes": 9, "atoms_in_its_first_plane": {"Si": 5}}, "energy_to_make_it_eV": {"r²SCAN+rVV10": 4.24, "PBEsol": 3.94, "LDA": 4.41, "RPBE": 3.39, "the_methods_agree_in_sign": "yes", "PBEsol_on_a_finer_k-mesh": 3.94}, "without_the_defect": {"outcome": "It stays polar, with 116% of the bulk's polarisation across its middle.", "r²SCAN+rVV10_barriers_at_the_bottom_and_top_eV": {"for_electrons": [1.44, 2.4], "for_holes": [3.18, 2.22]}, "r²SCAN+rVV10_upward_field_MV_per_cm": 5.5}, "r²SCAN+rVV10_surroundings": {"the_emptied_site": {"height_above_the_bottom_cation_plane_A": -1.75, "its_nearest_atoms_before_A": "Si 1.70; Zr 2.08; Mo 2.37; O 2.63; O 2.70; Si 2.77; Si 2.77; O 2.78", "and_after_A": "Zr 2.18; Si 2.18; Mo 2.27; Si 2.40; O 2.58; O 2.62; Si 2.66; O 2.70"}, "electrons_that_the_electrode's_own_atoms_gain_at_the_bottom_and_top_by_Bader": [1.23, 0.02], "cation_planes_from_the_bottom": {"height_A": [0.0, 2.5, 5.03, 7.55, 10.07, 12.58, 15.07, 17.48], "cations'_offset_above_their_layer's_anions_A": [null, 0.33, 0.34, 0.34, 0.34, 0.35, 0.36, null], "that_offset_in_the_bulk_A": [0.29, 0.29, 0.29, 0.29, 0.29, 0.29, 0.29, 0.29], "states_at_the_Fermi_level_per_eV_and_cation": [0.17, 0.0059, 0.00042, 3.9e-05, 3.5e-05, 0.00039, 0.0086, 0.11], "cations'_mean_Bader_charge_e": [2.51, 2.67, 2.67, 2.67, 2.67, 2.67, 2.66, 2.4], "that_offset_without_the_defect_A": [null, 0.32, 0.33, 0.33, 0.33, 0.34, 0.35, null], "the_defect's_shift_of_the_bands_against_the_Fermi_level_eV": [-0.13, -0.15, -0.13, -0.11, -0.08, -0.05, -0.03, -0.01]}}, "r²SCAN+rVV10_structure": {"formula": "O63Zr16Hf16Si30Mo15", "cell_A": [[5.247, 5.035, 0.0], [-5.244, 5.035, 0.0], [0.918, 3.013, 32.822]], "only_these_atoms_are_printed": "those within 4.5 Å of the defect", "the_emptied_site_x_y_z_A": [-2.95, 6.59, -1.75], "atoms_x_y_z_A": "Si 1.08 3.91 -5.33; Si -1.04 7.93 -5.31; Si -2.07 4.90 -5.31; Si 0.04 0.88 -5.26; Mo 3.17 4.93 -4.08; Mo -1.02 2.87 -4.07; Mo 1.07 8.94 -4.05; Mo -0.01 5.92 -4.01; Mo -3.09 6.92 -3.99; Si 1.07 3.90 -2.87; Si -0.95 8.01 -2.77; Si -2.16 4.83 -2.77; Si 0.16 0.88 -2.61; O -1.84 4.33 -1.20; O 1.06 3.95 -1.20; O -1.19 8.45 -1.16; Zr 2.42 7.73 -0.07; Hf 4.98 5.13 0.00; Hf -0.23 5.05 0.02; Zr 2.40 2.79 0.04; O 0.67 6.77 0.60; O -1.91 6.15 0.70; O 0.68 1.73 0.70; O -3.94 4.14 1.02; O -1.26 3.68 1.19; O 1.30 4.15 1.26; O -1.34 8.78 1.27; Zr -2.53 5.11 2.47"}, "notes_on_the_results": {"doubts": ["At one face or both, the electrode's atoms moved by a median of up to 0.4 Å against the film, so the energy includes its sliding or rearranging."]}, "run_times": ["r²SCAN+rVV10 relaxation of the film's bulk crystal in VASP (12 atoms): 974 s on 32 vCPUs (AMD EPYC).", "r²SCAN+rVV10, PBEsol, LDA, RPBE, TASK band edges of the film's bulk crystal in VASP (12 atoms): 110 s on 32 vCPUs (AMD EPYC).", "HSE06 band edges of the film's bulk crystal in VASP (12 atoms): 2,856 s on 32 vCPUs (AMD EPYC).", "r²SCAN+rVV10 Berry phases and PBEsol optical permittivity of the film's bulk crystal in VASP (12 atoms): 1,084 s on 32 vCPUs (AMD EPYC).", "r²SCAN+rVV10 relaxation of an electrode's bulk crystal in VASP (6 atoms): 698 s on 16 vCPUs (AMD EPYC).", "r²SCAN+rVV10 relaxation and single points of a molecule in VASP (2 atoms): 313 s on 16 vCPUs (AMD EPYC).", "search for an interface's structure with the learned potential PET-MAD, 2 runs (93 atoms): 440 to 482 s each on 32 vCPUs (AMD EPYC).", "first relaxation of a capacitor with the learned potential PET-MAD, 8 runs (117 to 141 atoms): 17 to 98 s each on 8 vCPUs (AMD EPYC, Intel Xeon).", "r²SCAN+rVV10 relaxation of a capacitor in VASP, with steps from PET-MAD, 13 runs (117 to 141 atoms): 1,327 to 3,259 s each on 32 vCPUs (AMD EPYC, Intel Xeon).", "search for a defect's site with the learned potential PET-MAD, 3 runs (141 atoms): 65 to 103 s each on 32 vCPUs (AMD EPYC, Intel Xeon).", "r²SCAN+rVV10 single point of a capacitor in VASP, with Bader charges by critic2, 2 runs (140 to 141 atoms): 821 to 1,227 s each on 32 vCPUs (AMD EPYC, Intel Xeon).", "PBEsol, LDA, RPBE single points of a capacitor in VASP, 2 runs (140 to 141 atoms): 1,035 to 1,742 s each on 32 vCPUs (AMD EPYC).", "PBEsol single point of a capacitor in VASP, 2 runs (140 to 141 atoms): 976 to 1,135 s each on 32 vCPUs (AMD EPYC).", "r²SCAN+rVV10 single point of a capacitor with spin in VASP, 2 runs (140 to 141 atoms): 2,231 to 3,448 s each on 32 vCPUs (AMD EPYC, Intel Xeon).", "TASK single point of a capacitor in VASP (141 atoms): 970 s on 32 vCPUs (AMD EPYC).", "r²SCAN+rVV10 band edges and Berry phase of a crystal that repeats the film's middle in VASP (12 atoms): 82 s on 32 vCPUs (AMD EPYC)."]}